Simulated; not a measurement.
{"property": "segregation of a dopant, solute or vacancy to a planar fault", "host": "CdS", "host_structure": "wurtzite", "fault": "I2 stacking fault on (0 0 0 1)", "guest": "Cu on a site of Cd, at a charge of −1", "series": ["Guests on sites of Cd at the I2 stacking fault on (0 0 0 1) in wurtzite CdS"], "definition": "A segregation energy is that of the cell with the guest at a site, less that with it at the reference, 13.1 Å from the fault's middle. A negative one means that the fault binds the guest. The cell has a uniform background of opposite charge, and no free carriers. The record is for this charge alone, which needn't be the stable one. The fault is polar: in r²SCAN an electron's potential energy steps by −0.079 eV across it, as the height rises towards the cation face. So a negative guest lies 0.079 eV higher anywhere below the fault, until free carriers screen the step. Its energies are shifted to count from the crystal on the other side, with the repeated cell's own field taken out. Every method takes r²SCAN's step, so they agree more than they otherwise would.", "method": "r²SCAN, with plane waves and PAW, in a fixed periodic cell of 192 sites, in which the faults lie 27 Å apart and the guest 14.4 Å from its images. The learned potential PET-MAD, which knows no charge, relaxed 20 starts, with the guest or its neighbours pushed off each site. r²SCAN relaxed every atom, from each ideal site, shaken and without symmetry. The plane waves faded out smoothly about a cutoff of 450 eV, with Gaussian smearing of 0.01 eV, and energies are taken to zero width. The k-mesh was 2×2×1, shifted off Γ. The DFT code's search for lower electronic states ran on each final structure, and included magnetic ones. HSE06 and PBEsol repeated the main sites as single points on r²SCAN's structures, at 360 and 360 eV. The structures were scaled by 0.991 for PBEsol, which brings the pure host to that functional's own volume. There is no spin–orbit coupling, and no vibration or temperature. Neighbours are listed out to 3.10 Å, or to 1.22 times the nearest one's distance if that is more.", "known_errors": "No segregation energy has been checked against a measurement. Wider or longer cells moved ten guests' energies by 0.003 eV (3%) on average, and at most by 0.019. A search with about three times the starts, and harder shakes, changed one of 32 cases drawn at random by over 0.01 eV: an interstitial H, by 0.08. None of those guests had a lone pair.", "segregation_energy_on_the_site_nearest_the_fault's_middle_eV": {"r2SCAN": 0.019, "HSE06": 0.025, "PBEsol": 0.017}, "agreement": "The methods agree on the sign. They span 0.008, or 39% of their mean size.", "lowest_site_near_the_fault": {"height_ang": 3.8, "segregation_energy_eV": {"r2SCAN": 0.0, "HSE06": 0.002, "PBEsol": 0.002}}, "sites": [{"height_ang": 0.42, "segregation_energy_eV": {"r2SCAN": 0.019, "HSE06": 0.025, "PBEsol": 0.017}, "r2SCAN": {"without_the_guest": {"stacking": "cubic", "neighbours_ang": "3 S at 2.545, 1 S at 2.550", "bader_charge_e": 0.94}, "neighbours_ang": "4 S at 2.335", "move_off_the_site_ang": 0.01, "bader_charge_e": 0.55, "gap_on_a_mesh_that_misses_the_band_edges_eV": 1.06}}, {"height_ang": -2.97, "segregation_energy_eV": {"r2SCAN": 0.057, "HSE06": 0.061, "PBEsol": 0.052}, "r2SCAN": {"without_the_guest": {"stacking": "cubic", "neighbours_ang": "3 S at 2.544, 1 S at 2.550", "bader_charge_e": 0.94}, "neighbours_ang": "1 S at 2.325, 3 S at 2.336", "move_off_the_site_ang": 0.03, "bader_charge_e": 0.55, "gap_on_a_mesh_that_misses_the_band_edges_eV": 1.01}}, {"height_ang": 3.8, "segregation_energy_eV": {"r2SCAN": 0.0, "HSE06": 0.002, "PBEsol": 0.002}, "r2SCAN": {"without_the_guest": {"stacking": "hexagonal", "neighbours_ang": "4 S at 2.547", "bader_charge_e": 0.94}, "neighbours_ang": "3 S at 2.333, 1 S at 2.344", "move_off_the_site_ang": 0.0, "bader_charge_e": 0.55, "gap_on_a_mesh_that_misses_the_band_edges_eV": 1.08}}, {"height_ang": 10.57, "segregation_energy_eV": {"r2SCAN": 0.0}, "r2SCAN": {"without_the_guest": {"stacking": "hexagonal", "neighbours_ang": "4 S at 2.546", "bader_charge_e": 0.95}, "neighbours_ang": "1 S at 2.331, 3 S at 2.336", "move_off_the_site_ang": 0.03, "bader_charge_e": 0.55, "gap_on_a_mesh_that_misses_the_band_edges_eV": 1.0}}, {"height_ang": -13.12, "role": "the reference", "stands_at_eV": 0.079, "r2SCAN": {"without_the_guest": {"stacking": "hexagonal", "neighbours_ang": "4 S at 2.546", "bader_charge_e": 0.95}, "neighbours_ang": "1 S at 2.331, 3 S at 2.336", "move_off_the_site_ang": 0.03, "bader_charge_e": 0.55, "gap_on_a_mesh_that_misses_the_band_edges_eV": 0.98}}], "clean_fault_r2SCAN": {"energy_mJ_per_m2": 12.5, "expansion_along_the_normal_ang": 0.011, "volume_for_each_site_ang3": 25.41}, "perfect_crystal_r2SCAN": {"space_group": "P6_3mc (186)", "unstrained_cell_to_which_the_indices_refer": {"a_ang": 4.164, "b_ang": 4.164, "c_ang": 6.765, "alpha": 90.0, "beta": 90.0, "gamma": 120.0}, "bulk_modulus_at_fixed_shape_and_sites_GPa": 60, "unstrained_gap_eV": 1.64}, "structures_r2SCAN": {"about": "The atoms are those nearest the guest, in Å from it, with z along the fault's normal.", "cell_ang": [[12.492, -7.212, 0.0], [0.0, 14.424, 0.0], [-2.082, -1.202, 27.071]], "at_a_height_of_0.42_ang": ["Cu 0.000 0.000 0.000", "S -1.911 -1.103 -0.762", "S 0.000 2.206 -0.762", "S 1.911 -1.103 -0.762", "S 0.000 -0.001 2.337", "Cd -2.009 1.159 3.312", "Cd 0.000 -2.320 3.312", "Cd 2.008 1.159 3.311", "Cd -2.054 -1.186 -3.275", "Cd 0.000 2.371 -3.275", "Cd 2.054 -1.186 -3.275", "Cd 2.011 3.536 -0.025", "Cd 4.068 -0.028 -0.025", "Cd 2.057 -3.510 -0.025", "Cd -4.068 -0.028 -0.025", "Cd -2.010 3.536 -0.025", "Cd -2.058 -3.510 -0.025"], "at_the_reference": ["Cu 0.000 0.000 0.000", "S 0.002 0.000 2.331", "S 1.907 1.101 -0.780", "S 0.000 -2.202 -0.780", "S -1.907 1.101 -0.780", "Cd -2.008 1.161 3.299", "Cd 0.002 -2.321 3.299", "Cd 2.012 1.161 3.299", "Cd -2.047 1.182 -3.293", "Cd 2.048 1.182 -3.292", "Cd 0.001 -2.365 -3.293", "Cd 2.055 3.507 -0.041", "Cd -2.009 -3.533 -0.041", "Cd 2.010 -3.533 -0.042", "Cd -4.065 0.026 -0.041", "Cd -2.055 3.508 -0.041", "Cd 4.065 0.026 -0.041", "S 0.001 0.000 -4.255"]}, "run_times": ["r²SCAN relaxation of the perfect crystal, in the DFT code (4 atoms): 13 s on 8 vCPUs (AMD EPYC).", "r²SCAN relaxation of a fault, with single points of it and of the perfect crystal, in the DFT code, 2 runs (16 to 28 atoms): 48 to 84 s each on 16 vCPUs (AMD EPYC).", "a search of a guest's sites and forms on the learned potential PET-MAD (192 atoms): 90 s on 16 vCPUs (AMD EPYC).", "r²SCAN runs of the wide cell without a guest, in the DFT code, 2 runs (192 atoms): 212 to 273 s each on 16 vCPUs (Intel Xeon).", "r²SCAN relaxation and single point of a guest at one site, in the DFT code, 5 runs (192 atoms): 713 to 2,242 s each on 16 vCPUs (AMD EPYC, Intel Xeon).", "HSE06 single points on r²SCAN's structures, in the DFT code (192 atoms): 4,009 s on 32 vCPUs (Intel Xeon).", "PBEsol search for the perfect crystal's volume, in the DFT code (4 atoms): 5 s on 8 vCPUs (AMD EPYC).", "PBEsol single points on r²SCAN's structures, in the DFT code, 4 runs (192 atoms): 336 to 2,153 s each on 16 vCPUs (AMD EPYC 9755, Intel Xeon)."]}